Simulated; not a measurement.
{"reaction": "Pt(MeCp)(CH3)2I + HI → Pt(MeCp)(CH3)I2 + CH4", "what": "Protolysis in the gas: the I of HI takes the place of CH3 on Pt, and that leaves with its H.", "abbreviations": {"MeCp": "methylcyclopentadienyl, C6H7"}, "about": "One reaction of two uncharged molecules in the gas. The first is a precursor for atomic layer or chemical vapour deposition, a fragment of one or the product of its earlier exchanges, and the other a co-reactant, etchant, by-product or radical that it may meet. Such reactions run where doses overlap, and are only analogues of those on a surface. The reaction was listed by rule, so the same pair may react faster in another way, and its molecules may never have been made. Each is taken as a monomer, though some, such as BH3 and many of Al's, dimerise. Formulas show which atoms are joined, and no multiple bonds.", "method": {"program": "PySCF 2.15.1, in Gaussian basis sets with density fitting. Elements beyond Kr have scalar-relativistic core potentials, and lighter ones no relativity.", "search": "The learned potential OrbMol-v2 searched each molecule's shapes, conformers and spins. It sought the path from random guesses with the bonds half made, and by drawing the free molecules together, and followed each saddle down on both sides. Isomers of one complex are taken to interconvert freely.", "structures": "The lowest few forms of each molecule and the lowest path's saddles were relaxed in ωB97X-D3(BJ), in def2-TZVP with def2-SVP on C and H. So were that path's intermediates, and the reactants' complex and the deepest one where the potential binds them by over 34 kJ/mol, in one whole spin. That functional also gave the harmonic vibrations (by finite differences), the dipoles, the Mayer bond orders and the Hirshfeld charges, whose free atoms are spherical, spin-restricted Hartree–Fock ones.", "energies": "Single points on those structures in def2-TZVPD, with no counterpoise correction. ωB97M-V is the main method, and each molecule has the spin that is lowest in it. Open shells are unrestricted, and so is a singlet saddle, pair's complex or molecule with a partly filled d shell, where ωB97X-D3(BJ) finds that lower. Those states were tested for stability only in that functional, from which the others start. The d⁰ molecules of Cr, Ru and Os were tested too, unless a doubt says otherwise, but are taken as open shells only where all four functionals prefer that by 8 kJ/mol or more, since exact exchange favours it. Other singlet molecules are restricted and untested. r²SCAN has no exact exchange, and usually puts barriers too low. Spin–orbit coupling is left out, but for the levels of free O, OH and halogen atoms, which are from separate first-order PBE0 runs in our DFT code.", "thermal_terms": "Ideal gases at 1 bar, of rigid rotors with unscaled harmonic vibrations, each in one conformer. The entropy of modes under about 100 cm⁻¹ is damped by Grimme's formula. All the methods share these terms.", "rates": "Transition-state theory from the free reactants over each saddle, with Eckart's tunnelling. That is in series with their meeting, as hard spheres 5 Å across, and with the products' parting, by detailed balance with such a meeting (or for a single product, with its falling apart at kT/h). They're forward rates, in the limit of high pressure, with any complex in a steady state. An error of 10 kJ/mol changes one eightfold at 300 °C. The shared entropies' error can be tenfold too, and isn't in the spread."}, "known_errors": ["Against measurements on small molecules, ωB97M-V missed three of our five marks. Its reaction enthalpies are off by 7 kJ/mol on average (8%) in 27 cases with no transition metal, which passed, and by 20 (24%) in 14 with one, which missed. Its 16 rates of abstraction are off threefold on average, which passed. Its 12 other rates are off twentyfold, and their changes between like cases by 106%, which missed. The worst are its only two of transition metals: Ti(NMe2)4 with NH3 is ten million times too slow, for no known reason, and Fe(CO)4 with H2, which changes spin, 20,000 times too fast. Its 20 activation energies are off by 7 kJ/mol (42%), which missed. In that order CCSD(T), which lacks that Ti case, is off by 6%, 16%, elevenfold, eightfold and 21%. Four more cases have no calculated rate. Nearly all the rates are of silanes and germanes, and none is of Mo, W, Ru, Rh or Ir, nor of an exchange between centres, a silylation, an addition to an oxo or a transfer of O.", "In 47 random cases with a rate, most of them small, a separate search from other random starts gave one over ten times higher in 1 (2%), by 300,000 times, and over ten times lower in 2.", "DFT refines only the potential's lowest saddle for a stage, unless that fails. "], "molecules": {"Pt(MeCp)(CH3)2I": {"spin": "singlet", "reacting_bonds": ["Pt–C 2.06 Å, order 0.94"], "charges_e": ["Pt +0.45"], "dipole_D": 5.5, "symmetry_number": 1}, "HI": {"spin": "singlet", "reacting_bonds": ["H–I 1.61 Å, order 0.99"], "dipole_D": 0.51, "symmetry_number": 1}, "Pt(MeCp)(CH3)I2": {"spin": "singlet", "reacting_bonds": ["Pt–I 2.58 Å, order 0.82"], "charges_e": ["Pt +0.41"], "dipole_D": 6.83, "symmetry_number": 1}, "CH4": {"spin": "singlet", "reacting_bonds": ["H–C 1.10 Å, order 1.00"], "dipole_D": 0.0, "symmetry_number": 12}}, "reaction_enthalpy_at_298_K_kJ_mol": {"ωB97M-V": -101.1, "PW6B95-D3(BJ)": -111.4, "PBE0-D3(BJ)": -106.7, "r²SCAN-D4": -102.2, "range": "10.3 kJ/mol, 10% of their mean size", "signs": "agree"}, "of_which_zero_point_kJ_mol": 7.7, "reaction_entropy_at_298_K_J_mol_K": -10.4, "ωB97M-V_reaction_free_energy_at_1_bar_kJ_mol": {"100 °C": -96.9, "200 °C": -95.3, "300 °C": -93.4, "400 °C": -91.2}, "paths": [{"whole_spin": "singlet", "tries": 192, "path": "The lowest found. A lower one may exist.", "stages": [{"imaginary_mode_cm-1": "1030i", "enthalpy_over_the_free_reactants_at_298_K_kJ_mol": {"ωB97M-V": 101.4, "PW6B95-D3(BJ)": 91.2, "PBE0-D3(BJ)": 80.4, "r²SCAN-D4": 82.1, "range": "21.0 kJ/mol, 24% of their mean size", "signs": "agree"}, "of_which_zero_point_kJ_mol": 1.1, "entropy_at_298_K_J_mol_K": -159.7, "parting": ["Pt–C 2.23 Å, order 0.62", "H–I 2.13 Å, order 0.47"], "forming": ["Pt–I 3.75 Å, order 0.08", "H–C 1.39 Å, order 0.38"], "other_bonds_between_the_two": ["Pt–H 1.93 Å, order 0.16"], "charge_on_the_first_reactants_atoms_e": 0.4, "structure_Å": "Pt 0.00 0.00 0.00; C 2.13 0.23 -0.64; H 2.64 -0.43 -1.36; H 2.40 1.27 -0.83; H 2.46 -0.07 0.36; C -0.53 1.81 -0.85; H -1.35 2.24 -0.27; H -0.81 1.59 -1.88; H 0.33 2.50 -0.83; C -2.78 -0.44 -1.73; H -2.23 -0.25 -2.67; H -3.59 -1.16 -1.95; H -3.23 0.49 -1.38; C -1.86 -1.02 -0.71; C -1.89 -0.79 0.72; H -2.61 -0.18 1.25; C -0.88 -1.65 1.33; H -0.66 -1.70 2.40; C -0.17 -2.30 0.31; H 0.68 -2.96 0.43; C -0.74 -1.87 -0.96; H -0.39 -2.16 -1.95; I 0.63 1.43 2.08; I 0.76 -0.06 -3.67; H 1.11 0.08 -1.57"}, {"saddle_between": "an intermediate that of the reacting bonds has only the old Pt–C and the new H–C and the products' complex, by descents in DFT", "imaginary_mode_cm-1": "73i", "enthalpy_over_the_free_reactants_at_298_K_kJ_mol": {"ωB97M-V": 103.8, "PBE0-D3(BJ)": 91.9, "r²SCAN-D4": 85.5, "range": "18.3 kJ/mol, 20% of their mean size", "signs": "agree"}, "of_which_zero_point_kJ_mol": 11.8, "entropy_at_298_K_J_mol_K": -147.4, "parting": ["Pt–C 2.69 Å, order 0.29", "H–I 3.07 Å, order 0.00"], "forming": ["Pt–I 3.97 Å, order 0.20", "H–C 1.13 Å, order 0.79"], "other_bonds_between_the_two": ["Pt–H 1.99 Å, order 0.19"], "charge_on_the_first_reactants_atoms_e": 0.62, "structure_Å": "Pt 0.00 0.00 0.00; C 2.14 0.59 -1.52; H 3.10 0.07 -1.70; H 1.44 0.29 -2.30; H 2.25 1.67 -1.44; C -0.33 1.97 -0.50; H -1.27 2.30 -0.03; H -0.42 2.02 -1.59; H 0.49 2.60 -0.15; C -0.52 -1.99 -2.69; H 0.55 -2.22 -2.67; H -1.06 -2.90 -3.00; H -0.74 -1.18 -3.41; C -0.97 -1.62 -1.31; C -1.88 -0.60 -0.94; H -2.39 0.09 -1.61; C -1.91 -0.57 0.52; H -2.54 0.08 1.13; C -1.18 -1.76 0.99; H -1.04 -2.02 2.04; C -0.59 -2.36 -0.10; H 0.14 -3.17 -0.09; I 0.98 0.85 2.22; I 2.71 -2.82 -0.72; H 1.93 0.15 -0.50"}], "lowest_complexes_found": [{"what": "an intermediate that of the reacting bonds has only the old Pt–C and the new H–C", "enthalpy_over_the_free_reactants_at_298_K_kJ_mol": {"ωB97M-V": 86.1, "PW6B95-D3(BJ)": 79.2, "PBE0-D3(BJ)": 79.0, "r²SCAN-D4": 81.3, "range": "7.1 kJ/mol, 9% of their mean size", "signs": "agree"}, "entropy_at_298_K_J_mol_K": -143.3, "parting": ["Pt–C 2.51 Å, order 0.36", "H–I 2.83 Å, order 0.11"], "forming": ["Pt–I 3.97 Å, order 0.13", "H–C 1.15 Å, order 0.71"], "other_bonds_between_the_two": ["Pt–H 1.89 Å, order 0.21"], "charge_on_the_first_reactants_atoms_e": 0.62}]}], "rates": {"°C": [100, 200, 300, 400], "log10_rate_constant_cm3_per_molecule_and_s": {"ωB97M-V": [-29.0, -25.9, -23.9, -22.4], "PBE0-D3(BJ)": [-27.1, -24.3, -22.5, -21.2], "r²SCAN-D4": [-26.4, -23.8, -22.1, -20.9], "range": [2.6, 2.1, 1.8, 1.5]}, "ωB97M-V_log10_chance_per_collision": [-19.3, -16.3, -14.3, -12.9], "ωB97M-V_limited_at_300_°C_by": "a saddle"}, "doubts": ["Some of these results are doubtful; see the notes after them."], "notes_on_the_results": {"doubts": ["The singlet saddle didn't converge in PW6B95-D3(BJ)."]}, "run_times": ["search over shapes, conformers and spins, with the learned potential OrbMol-v2, 4 runs (2 to 23 atoms): 7 to 125 s each on 4 vCPUs (Intel Xeon).", "ωB97X-D3(BJ) relaxations and vibrations, and single points in four functionals, in PySCF (23 atoms): 6,431 s on 8 vCPUs (AMD EPYC).", "ωB97X-D3(BJ) relaxations and vibrations, and single points in four functionals, in PySCF, 2 runs (2 to 5 atoms): 11 to 15 s each on 4 vCPUs (AMD EPYC).", "ωB97X-D3(BJ) relaxations and vibrations, and single points in four functionals, in PySCF (20 atoms): 5,287 s on 16 vCPUs (AMD EPYC).", "search for a reaction's path, with the learned potential OrbMol-v2, 2 runs (25 atoms): 689 to 1,095 s each on 16 vCPUs (AMD EPYC, Intel Xeon).", "ωB97X-D3(BJ) saddle search and vibrations, and single points in four functionals, in PySCF, 2 runs (25 atoms): 1,842 to 9,150 s each on 16 vCPUs (AMD EPYC).", "ωB97X-D3(BJ) relaxation of a complex, its vibrations, and single points in four functionals, in PySCF (25 atoms): 3,997 s on 16 vCPUs (AMD EPYC)."]}